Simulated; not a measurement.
{"formula": "Sc2WRh5B2", "space_group": "P4/mbm", "property": "orbital make-up of the electronic states", "method": {"name": "r²SCAN, with Löwdin's projections of the states", "program": "our DFT code", "known_error": "In our tests on 61 crystals, our DFT code and VASP agreed within 0.05 eV on a centre and 1 point on a share nine times in ten, but another choice of orbitals often changes a share by 10 to 60% of itself, and typically moves a centre by 0.1 eV, or by 0.3 for an early metal's d and 0.7 for a metal's p."}, "notes": ["Our DFT code projects the states on free atoms' orbitals, made orthogonal by Löwdin's method, and our own script averages over energy, so counts and shares are approximate.", "A shell's centre is the mean energy of the middle 80% of its filled states, over all its element's atoms, and its marks are the means around their 10% and 90% points. Its count includes its share of the bonds, so a formally empty shell has one too.", "Energies are from the Fermi level, and states are counted down to −12 eV, or −17 for Sc 3d, W 5d and B 2p. A shell may have gaps between its marks, so its centre is a mean and needn't be a level. Weight in a distant band can pull a mark far out, and the centre too.", "Densities of states are of both spins, and are converged to about 5%, except beside narrow peaks and in dips. Those at the Fermi level are averaged over about 0.1 eV, so beside a steep edge they take in its tail.", "The rest of the states lies in shells that aren't named, such as most elements' outer s, or in no orbital, as between the atoms. Most metals' empty p shells aren't projected on, so their neighbours' counts and shares take in part of that weight.", "The d shell of Sc is wide enough to take in part of the neighbours' states, so its weight in the filled states and at the Fermi level can be too high.", "These states are calculated without spin–orbit coupling, which would split W 5d."], "values": {"filled_shells": {"Sc 3d": {"electrons_per_atom": 1.7, "centre_eV": -3.14, "lower_mark_eV": -6.0, "upper_mark_eV": -0.9}, "W 5d": {"electrons_per_atom": 4.8, "centre_eV": -3.18, "lower_mark_eV": -5.5, "upper_mark_eV": -0.3}, "Rh 4d": {"electrons_per_atom": 8.2, "centre_eV": -3.7, "lower_mark_eV": -6.0, "upper_mark_eV": -1.7}, "B 2p": {"electrons_per_atom": 2.5, "centre_eV": -4.8, "lower_mark_eV": -6.8, "upper_mark_eV": -1.5}}, "states_at_the_fermi_level_per_eV_per_atom": 0.58, "mean_states_per_eV_per_atom_in_ranges_from_the_fermi_level": {"−1.5 to 0 eV": 0.38, "−0.3 to 0 eV": 0.5, "0 to 0.3 eV": 0.68, "0 to 1.5 eV": 0.89}, "shares_at_the_fermi_level_percent": {"Rh 4d": 51, "W 5d": 26, "Sc 3d": 9, "B 2p": 7, "the rest": 7}, "states_at_the_fermi_level_per_eV_per_atom_of_its_element": {"Sc 3d": 0.26, "W 5d": 1.52, "Rh 4d": 0.59, "B 2p": 0.2}}, "structure": {"cell": {"a": 9.393, "c": 3.071}, "sites": [["Sc", "4g", 0.1761, 0.6761, 0], ["W", "2a", 0, 0, 0], ["Rh", "2c", 0, 0.5, 0.5], ["Rh", "8j", 0.0715, 0.2219, 0.5], ["B", "4g", 0.3797, 0.8797, 0]], "relaxed_in": "r²SCAN", "starting_structure": "a guess, made by putting other elements into a known structure and scaling its cell"}, "ground_state": {"method": "r²SCAN", "program": "our DFT code", "energy_above_hull_meV_per_atom": 84, "magnetic_order": "none"}, "notes_on_the_results": {"notes": ["Within 1.5 eV of the Fermi level the density of states, per eV and atom and averaged over about 0.1 eV, is highest (1.15) at +0.85 eV. Within 1.5 eV of the Fermi level it is lowest (0.19) at −0.90 eV."]}, "run_times": {"this_property": ["Our DFT code, r²SCAN single point with density of states (20 atoms, 192 k-points, 1,029-point k-mesh for the density of states): 30 s on 16 vCPUs (AMD EPYC)."]}}